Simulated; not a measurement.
{"formula": "Fr2In3", "space_group": "I4/mmm", "property": "Bader charges", "method": {"name": "r²SCAN, with Bader's analysis of the density", "program": "our DFT code", "known_error": "In our tests on over 100 crystals, our DFT code's and VASP's mean charges of an element differed by 0.01 e in the median, and by about 0.3 e at most, in perchlorates, where our DFT code's match a calculation with all the electrons."}, "notes": ["Sites are numbered by element in the order of the structure's list, and are given only where an element's atoms differ by 0.05 e or more.", "A Bader charge is not an oxidation state: in a salt it's usually smaller, and in an alloy it also counts how the atoms share the space.", "Our own script averages the atoms' charges, and gives any maximum of the density on a bond between two like atoms of a non-metal or metalloid to those atoms.", "Electrons between the atoms, as in an electride, count as an atom's unless the density has a maximum there.", "The values leave out spin–orbit coupling.", "The remaining notes are on the crystal's structure and ground state.", "Nearly all the compounds of Fr from which the hull is built are copies of like elements' compounds, so a missing competing phase is likelier than usual."], "caution": "The crystal's structure or ground state is in some doubt; see the notes after the results.", "structure": {"cell": {"a": 7.004, "c": 17.228}, "sites": [["Fr", "4d", 0, 0.5, 0.25], ["Fr", "4e", 0, 0, 0.3873], ["In", "4e", 0, 0, 0.1357], ["In", "8i", 0.2946, 0, 0]], "relaxed_in": "r²SCAN", "starting_structure": "a guess, made by putting other elements into another crystal's structure, with its cell estimated from like compounds, by learned potentials and a fit to DFT's volumes"}, "values": {"mean_charges_e": {"Fr": 0.65, "In": -0.43}, "charges_of_unlike_sites_e": {"In1": -0.58, "In2": -0.36}, "mean_basin_volumes_Å3": {"Fr": 46.8, "In": 39.2}}, "ground_state": {"method": "r²SCAN", "program": "our DFT code", "energy_above_hull_meV_per_atom": 0, "magnetic_order": "none"}, "notes_on_the_results": {"notes": ["The remaining notes are on the crystal's structure and ground state.", "The ground state's bands, in r²SCAN, touch or overlap only slightly, and that functional can close a real gap."]}, "run_times": {"this_property": ["Our DFT code, r²SCAN single point with Bader charges (10 atoms, 147 k-points): 48 s on 4 vCPUs (Intel Xeon)."]}}